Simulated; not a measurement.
{"series": "Thermal ALD from Ni(CH2CHCH2)2 and SiH3Cl", "what_changes": "the film or its face", "about": "These values are gathered from the members' own records, and the series may have further members that aren't given here. A pair of members is compared in the methods that have both. The methods disagree on it if two put it in opposite orders, each by more than any stated margin, and it's otherwise too close to tell if one is within that margin. Signs are counted likewise. A percentage is null where the mean size is within the margin. Agreement between methods doesn't show that they're right.", "quantities": [{"quantity": "the lowest temperature at which the precursor by itself goes on depositing its metal, or a carbide, nitride, oxide or phosphide of it, in K", "methods_and_checks": ["Our own mean-field simulations of thermal ALD on one face of the film, every 25 °C from 50 to 650 °C, with rate constants from plane-wave DFT: rev-vdW-DF2's structures and vibrations, and each functional's single points. Doses are 10 Pa of the precursor for 2 s and 100 Pa of each co-reactant for 10 s. optB88-vdW is close kin to rev-vdW-DF2, and RPBE has no dispersion, which can give a molecule a false barrier to landing. The model has only the film's own surface and buries free carbon only where a quantity says so, so it can miss the decomposition that ends a real window. It assumes that by-products never return, so that an uphill cycle can run, that a dose of Si or B limits itself, and that just one layer of a compound film can react in a cycle, and mixes freely. It also assumes that H and a co-reactant's own species don't crowd the precursor's, though in DFT's layers they do. Many windows rest on that, so a note gives rev-vdW-DF2's value with shared crowding where it differs. Each cycle has its own list of steps, whose choice can change a carbon-bearing precursor's growth hundreds of times, and decide whether there is any. A full layer can jam, since a step's products need their whole size in it, which can give a false lack of growth. Growth can be very sensitive to those sizes: making one residue 7% smaller cut one cycle's a hundredfold, and giving fragments that differ only in H their own sizes, in place of one, moved some onsets by over 200 K, in several functionals alike. Growth counts as the film's where it's near its composition, the precursor doesn't go on depositing with its residues, and no one foreign solid stays favoured, with over one atom a nm² of its foreign elements on the face, through all the doses (in unlimited growth, the precursor's) of the last cycle, or of most of the last ones where they swing. One usually is after some dose, so a real film may be impure. Growth doesn't count as self-limited where a longer dose of the precursor, or of a co-reactant with Al or Zn, was found to raise the deposit steeply, to several layers. All four functionals put every checked deposition from a halide, a carbonyl or RuO4 too far uphill, by about half of its enthalpy's mean size, so a lack of growth, or etching, may be false even where they agree. This model missed our pass mark against published processes (70% of each outcome right, and temperatures within 50 K, better than guessing their median and 75% in order). So did an earlier version, whose cases guided its changes. It ran at its own doses, on flat faces, and is fitted to no case, but wasn't built blind to any. Growth counted, self-limited or not, at any temperature that the paper tried, unless one foreign solid stayed favoured. The figures are rev-vdW-DF2's. Its new cases are too few for a pass. Of 6 processes that grew the metal, it grew it in 3, but all of those are just old cases with one more dose. In 6 that grew an oxide or a nitride, it grew no metal, but nothing else either. For 7 precursors, its temperatures of decomposition were a mean 219 K from the published ones (42% of the absolute temperature; +162 K with its sign), or 120 K (23%; +40 K) if their carbon can become graphite, against 85 K for guessing their median. Many of the published ones are only upper bounds, and one is disputed. On the old cases, which are no test of the changes, it grew the metal in 19 of the 24 that did (RPBE in 4, and rev-vdW-DF2 in 2 if every adsorbate crowds every other), and wrongly in 3 of the 11 that didn't. It was off by 78 K (16%; +58 K) in 18 lowest reported temperatures of growth, against 47 K for guessing, and by 267 K (50%; +255 K) in 8 of decomposition, or 126 K (24%; +37 K) with graphite, against 86 K. Temperatures outside 50 to 650 °C count as those ends, and without graphite 9 of the 15 precursors didn't decompose below 650 °C. Most of the processes that grew the metal burn the ligands of Ru, Rh or Ir, and none confirms the model's growth from a chloride, or of a silicide or an aluminide. The model also missed our pass mark on published processes for Co, Cu, Ni, Pt, W and four nitrides, with no silicide or aluminide among them. They were listed beforehand, but the model was then changed after runs on closely related cycles, and a few weren't calculated. In rev-vdW-DF2 it grew the metal in 13 of 15 that did (7 if every adsorbate crowds every other, and 4 in RPBE), though two of those were only a Cu precursor's own decomposition. The count stayed at 13 until more of nitrogen's steps were added, which made it 14, but that came after these results had been seen, so the gain is no test. It grew the metal in just 2 of 12 more that had been set aside as poorer tests. It grew a conducting nitride in 2 of 10 that did, and only from 450 °C. Of 28 that gave an oxide, another nitride or nothing, it wrongly grew the conductor in 11 (4 with that crowding), and nothing in 14. With O₂ or O₃ as the only co-reactant, all 12 processes of Co, Cu, Ni and W really gave oxides, but it gave the metal in 7. It was off by a mean 122 K (23% of the absolute temperature; +89 K with its sign) in 11 lowest reported temperatures of growth, most of all on the nitrides, against 79 K for guessing their median. In 11 temperatures of decomposition, many only bounds and none on Cu or Ni, it was off by 264 K (51%; +264 K), or 135 K (26%; +84 K) with graphite, against 66 K. Those figures count as 650 °C the 2 that didn't grow below that, and the 7 that didn't decompose (1 with graphite)."], "members": [{"member": "NiSi(010)", "note": "With shared crowding, 523 K. Any metal from the precursor by itself grows at this compound face's rates, though it would soon cover the face, so such growth may be false. As the precursor lands, a ligand already lets go of much of its hold on the metal, so its binding includes that, and its first barriers aren't those of the whole molecule. Whether a search finds such a form is partly chance, and can make similar precursors' binding differ by over 2 eV. The precursor's carbon has no sink in the model's main runs, so any that stays shuts the face, and limits the growth by assumption. A lack of deposition by the precursor alone, or a window's upper end, is therefore no sign that it's stable. In the other limit, if its carbon can also become graphite with no barrier, which may be too easy, the precursor alone first goes on depositing at 150 °C in rev-vdW-DF2. Only bare C atoms and chains become graphite, so any other fragments can jam the face, and delay that by over 100 K. Near or below the simulated amounts of Ni* and CH2CHCH2*, DFT's layers rebuild the face or react, so their saturation is unsure, and a real face may go on reacting.", "rev-vdW-DF2": 448.0, "r²SCAN+rVV10": 498.0, "optB88-vdW": 473.0, "RPBE": 473.0}, {"member": "NiSi(111)", "note": "With shared crowding, 673 K. Any metal from the precursor by itself grows at this compound face's rates, though it would soon cover the face, so such growth may be false. The precursor's carbon has no sink in the model's main runs, so any that stays shuts the face, and limits the growth by assumption. A lack of deposition by the precursor alone, or a window's upper end, is therefore no sign that it's stable. In the other limit, if its carbon can also become graphite with no barrier, which may be too easy, the precursor alone first goes on depositing at 325 °C in rev-vdW-DF2. Only bare C atoms and chains become graphite, so any other fragments can jam the face, and delay that by over 100 K.", "rev-vdW-DF2": 573.0, "r²SCAN+rVV10": 598.0, "optB88-vdW": 598.0, "RPBE": 648.0}, {"member": "NiSi₂(111)", "note": "With shared crowding, 548 K. Any metal from the precursor by itself grows at this compound face's rates, though it would soon cover the face, so such growth may be false. The precursor's carbon has no sink in the model's main runs, so any that stays shuts the face, and limits the growth by assumption. A lack of deposition by the precursor alone, or a window's upper end, is therefore no sign that it's stable. In the other limit, if its carbon can also become graphite with no barrier, which may be too easy, the precursor alone first goes on depositing at 250 °C in rev-vdW-DF2. Only bare C atoms and chains become graphite, so any other fragments can jam the face, and delay that by over 100 K. Near or below the simulated amounts of Ni* and CH2CHCH2*, DFT's layers rebuild the face or react, so their saturation is unsure, and a real face may go on reacting.", "rev-vdW-DF2": 523.0, "r²SCAN+rVV10": 523.0, "optB88-vdW": 523.0, "RPBE": 498.0}, {"member": "δ-Ni₂Si(100)", "note": "With shared crowding, 323 K. Any metal from the precursor by itself grows at this compound face's rates, though it would soon cover the face, so such growth may be false. At 225 °C in optB88-vdW the deposit rises in step with the precursor's dose, though the precursor alone deposits almost nothing. That run has only the shared steps, and may crowd the precursor's own O, N or Si differently, so either result may be false. As the precursor lands, a ligand already lets go of much of its hold on the metal, so its binding includes that, and its first barriers aren't those of the whole molecule. Whether a search finds such a form is partly chance, and can make similar precursors' binding differ by over 2 eV. The precursor's carbon has no sink in the model's main runs, so any that stays shuts the face, and limits the growth by assumption. A lack of deposition by the precursor alone, or a window's upper end, is therefore no sign that it's stable. In the other limit, if its carbon can also become graphite with no barrier, which may be too easy, the precursor alone first goes on depositing at 125 °C in rev-vdW-DF2. Only bare C atoms and chains become graphite, so any other fragments can jam the face, and delay that by over 100 K.", "rev-vdW-DF2": 398.0, "r²SCAN+rVV10": 423.0, "optB88-vdW": 398.0, "RPBE": 373.0}], "agreement": {"margin": 25.0, "all methods but RPBE": {"on_each_member's_sign": {"agree": 4, "disagree": 0}, "on_each_pair's_order": {"agree": 5, "disagree": 0, "too_close_to_tell": 1}}, "all methods": {"on_each_member's_sign": {"agree": 4, "disagree": 0}, "on_each_pair's_order": {"agree": 5, "disagree": 0, "too_close_to_tell": 1}}, "r²SCAN+rVV10 against rev-vdW-DF2": {"on_each_member's_sign": {"agree": 4, "disagree": 0}, "on_each_pair's_order": {"agree": 5, "disagree": 0, "too_close_to_tell": 1}, "mean_difference": 25.0, "mean_absolute_difference_as_percent_of_the_mean_size": 5.1, "mean_absolute_difference_in_changes_between_members_as_percent_of_their_mean_size": 25.0}, "optB88-vdW against rev-vdW-DF2": {"on_each_member's_sign": {"agree": 4, "disagree": 0}, "on_each_pair's_order": {"agree": 6, "disagree": 0}, "mean_difference": 12.5, "mean_absolute_difference_as_percent_of_the_mean_size": 2.6, "mean_absolute_difference_in_changes_between_members_as_percent_of_their_mean_size": 16.7}, "RPBE against rev-vdW-DF2": {"on_each_member's_sign": {"agree": 4, "disagree": 0}, "on_each_pair's_order": {"agree": 5, "disagree": 0, "too_close_to_tell": 1}, "mean_difference": 12.5, "mean_absolute_difference_as_percent_of_the_mean_size": 7.7, "mean_absolute_difference_in_changes_between_members_as_percent_of_their_mean_size": 58.3}}}, {"quantity": "the lowest temperature at which one dose of the precursor by itself leaves a C atom a nm² in broken ligands, in K", "methods_and_checks": ["Our own mean-field simulations of thermal ALD on one face of the film, every 25 °C from 50 to 650 °C, with rate constants from plane-wave DFT: rev-vdW-DF2's structures and vibrations, and each functional's single points. Doses are 10 Pa of the precursor for 2 s and 100 Pa of each co-reactant for 10 s. optB88-vdW is close kin to rev-vdW-DF2, and RPBE has no dispersion, which can give a molecule a false barrier to landing. The model has only the film's own surface and buries free carbon only where a quantity says so, so it can miss the decomposition that ends a real window. It assumes that by-products never return, so that an uphill cycle can run, that a dose of Si or B limits itself, and that just one layer of a compound film can react in a cycle, and mixes freely. It also assumes that H and a co-reactant's own species don't crowd the precursor's, though in DFT's layers they do. Many windows rest on that, so a note gives rev-vdW-DF2's value with shared crowding where it differs. Each cycle has its own list of steps, whose choice can change a carbon-bearing precursor's growth hundreds of times, and decide whether there is any. A full layer can jam, since a step's products need their whole size in it, which can give a false lack of growth. Growth can be very sensitive to those sizes: making one residue 7% smaller cut one cycle's a hundredfold, and giving fragments that differ only in H their own sizes, in place of one, moved some onsets by over 200 K, in several functionals alike. Growth counts as the film's where it's near its composition, the precursor doesn't go on depositing with its residues, and no one foreign solid stays favoured, with over one atom a nm² of its foreign elements on the face, through all the doses (in unlimited growth, the precursor's) of the last cycle, or of most of the last ones where they swing. One usually is after some dose, so a real film may be impure. Growth doesn't count as self-limited where a longer dose of the precursor, or of a co-reactant with Al or Zn, was found to raise the deposit steeply, to several layers. All four functionals put every checked deposition from a halide, a carbonyl or RuO4 too far uphill, by about half of its enthalpy's mean size, so a lack of growth, or etching, may be false even where they agree. This model missed our pass mark against published processes (70% of each outcome right, and temperatures within 50 K, better than guessing their median and 75% in order). So did an earlier version, whose cases guided its changes. It ran at its own doses, on flat faces, and is fitted to no case, but wasn't built blind to any. Growth counted, self-limited or not, at any temperature that the paper tried, unless one foreign solid stayed favoured. The figures are rev-vdW-DF2's. Its new cases are too few for a pass. Of 6 processes that grew the metal, it grew it in 3, but all of those are just old cases with one more dose. In 6 that grew an oxide or a nitride, it grew no metal, but nothing else either. For 7 precursors, its temperatures of decomposition were a mean 219 K from the published ones (42% of the absolute temperature; +162 K with its sign), or 120 K (23%; +40 K) if their carbon can become graphite, against 85 K for guessing their median. Many of the published ones are only upper bounds, and one is disputed. On the old cases, which are no test of the changes, it grew the metal in 19 of the 24 that did (RPBE in 4, and rev-vdW-DF2 in 2 if every adsorbate crowds every other), and wrongly in 3 of the 11 that didn't. It was off by 78 K (16%; +58 K) in 18 lowest reported temperatures of growth, against 47 K for guessing, and by 267 K (50%; +255 K) in 8 of decomposition, or 126 K (24%; +37 K) with graphite, against 86 K. Temperatures outside 50 to 650 °C count as those ends, and without graphite 9 of the 15 precursors didn't decompose below 650 °C. Most of the processes that grew the metal burn the ligands of Ru, Rh or Ir, and none confirms the model's growth from a chloride, or of a silicide or an aluminide. The model also missed our pass mark on published processes for Co, Cu, Ni, Pt, W and four nitrides, with no silicide or aluminide among them. They were listed beforehand, but the model was then changed after runs on closely related cycles, and a few weren't calculated. In rev-vdW-DF2 it grew the metal in 13 of 15 that did (7 if every adsorbate crowds every other, and 4 in RPBE), though two of those were only a Cu precursor's own decomposition. The count stayed at 13 until more of nitrogen's steps were added, which made it 14, but that came after these results had been seen, so the gain is no test. It grew the metal in just 2 of 12 more that had been set aside as poorer tests. It grew a conducting nitride in 2 of 10 that did, and only from 450 °C. Of 28 that gave an oxide, another nitride or nothing, it wrongly grew the conductor in 11 (4 with that crowding), and nothing in 14. With O₂ or O₃ as the only co-reactant, all 12 processes of Co, Cu, Ni and W really gave oxides, but it gave the metal in 7. It was off by a mean 122 K (23% of the absolute temperature; +89 K with its sign) in 11 lowest reported temperatures of growth, most of all on the nitrides, against 79 K for guessing their median. In 11 temperatures of decomposition, many only bounds and none on Cu or Ni, it was off by 264 K (51%; +264 K), or 135 K (26%; +84 K) with graphite, against 66 K. Those figures count as 650 °C the 2 that didn't grow below that, and the 7 that didn't decompose (1 with graphite)."], "members": [{"member": "NiSi(010)", "note": "Perhaps lower in rev-vdW-DF2, r²SCAN+rVV10, optB88-vdW and RPBE. With shared crowding, 373 K. Any metal from the precursor by itself grows at this compound face's rates, though it would soon cover the face, so such growth may be false. As the precursor lands, a ligand already lets go of much of its hold on the metal, so its binding includes that, and its first barriers aren't those of the whole molecule. Whether a search finds such a form is partly chance, and can make similar precursors' binding differ by over 2 eV. The precursor's carbon has no sink in the model's main runs, so any that stays shuts the face, and limits the growth by assumption. A lack of deposition by the precursor alone, or a window's upper end, is therefore no sign that it's stable. In the other limit, if its carbon can also become graphite with no barrier, which may be too easy, the precursor alone first goes on depositing at 150 °C in rev-vdW-DF2. Only bare C atoms and chains become graphite, so any other fragments can jam the face, and delay that by over 100 K. Near or below the simulated amounts of Ni* and CH2CHCH2*, DFT's layers rebuild the face or react, so their saturation is unsure, and a real face may go on reacting.", "rev-vdW-DF2": 323.0, "r²SCAN+rVV10": 323.0, "optB88-vdW": 323.0, "RPBE": 323.0}, {"member": "NiSi(111)", "note": "Perhaps lower in rev-vdW-DF2, r²SCAN+rVV10, optB88-vdW and RPBE. With shared crowding, 548 K. Any metal from the precursor by itself grows at this compound face's rates, though it would soon cover the face, so such growth may be false. The precursor's carbon has no sink in the model's main runs, so any that stays shuts the face, and limits the growth by assumption. A lack of deposition by the precursor alone, or a window's upper end, is therefore no sign that it's stable. In the other limit, if its carbon can also become graphite with no barrier, which may be too easy, the precursor alone first goes on depositing at 325 °C in rev-vdW-DF2. Only bare C atoms and chains become graphite, so any other fragments can jam the face, and delay that by over 100 K.", "rev-vdW-DF2": 323.0, "r²SCAN+rVV10": 323.0, "optB88-vdW": 323.0, "RPBE": 323.0}, {"member": "NiSi₂(111)", "note": "Perhaps lower in rev-vdW-DF2, r²SCAN+rVV10, optB88-vdW and RPBE. With shared crowding, 473 K. Any metal from the precursor by itself grows at this compound face's rates, though it would soon cover the face, so such growth may be false. The precursor's carbon has no sink in the model's main runs, so any that stays shuts the face, and limits the growth by assumption. A lack of deposition by the precursor alone, or a window's upper end, is therefore no sign that it's stable. In the other limit, if its carbon can also become graphite with no barrier, which may be too easy, the precursor alone first goes on depositing at 250 °C in rev-vdW-DF2. Only bare C atoms and chains become graphite, so any other fragments can jam the face, and delay that by over 100 K. Near or below the simulated amounts of Ni* and CH2CHCH2*, DFT's layers rebuild the face or react, so their saturation is unsure, and a real face may go on reacting.", "rev-vdW-DF2": 323.0, "r²SCAN+rVV10": 323.0, "optB88-vdW": 323.0, "RPBE": 323.0}, {"member": "δ-Ni₂Si(100)", "note": "Perhaps lower in rev-vdW-DF2, r²SCAN+rVV10, optB88-vdW and RPBE. Any metal from the precursor by itself grows at this compound face's rates, though it would soon cover the face, so such growth may be false. At 225 °C in optB88-vdW the deposit rises in step with the precursor's dose, though the precursor alone deposits almost nothing. That run has only the shared steps, and may crowd the precursor's own O, N or Si differently, so either result may be false. As the precursor lands, a ligand already lets go of much of its hold on the metal, so its binding includes that, and its first barriers aren't those of the whole molecule. Whether a search finds such a form is partly chance, and can make similar precursors' binding differ by over 2 eV. The precursor's carbon has no sink in the model's main runs, so any that stays shuts the face, and limits the growth by assumption. A lack of deposition by the precursor alone, or a window's upper end, is therefore no sign that it's stable. In the other limit, if its carbon can also become graphite with no barrier, which may be too easy, the precursor alone first goes on depositing at 125 °C in rev-vdW-DF2. Only bare C atoms and chains become graphite, so any other fragments can jam the face, and delay that by over 100 K.", "rev-vdW-DF2": 323.0, "r²SCAN+rVV10": 323.0, "optB88-vdW": 323.0, "RPBE": 323.0}], "agreement": {"margin": 25.0, "all methods but RPBE": {"on_each_member's_sign": {"agree": 4, "disagree": 0}, "on_each_pair's_order": {"agree": 0, "disagree": 0, "too_close_to_tell": 6}}, "all methods": {"on_each_member's_sign": {"agree": 4, "disagree": 0}, "on_each_pair's_order": {"agree": 0, "disagree": 0, "too_close_to_tell": 6}}, "r²SCAN+rVV10 against rev-vdW-DF2": {"on_each_member's_sign": {"agree": 4, "disagree": 0}, "on_each_pair's_order": {"agree": 0, "disagree": 0, "too_close_to_tell": 6}, "mean_difference": 0.0, "mean_absolute_difference_as_percent_of_the_mean_size": 0.0, "mean_absolute_difference_in_changes_between_members_as_percent_of_their_mean_size": null}, "optB88-vdW against rev-vdW-DF2": {"on_each_member's_sign": {"agree": 4, "disagree": 0}, "on_each_pair's_order": {"agree": 0, "disagree": 0, "too_close_to_tell": 6}, "mean_difference": 0.0, "mean_absolute_difference_as_percent_of_the_mean_size": 0.0, "mean_absolute_difference_in_changes_between_members_as_percent_of_their_mean_size": null}, "RPBE against rev-vdW-DF2": {"on_each_member's_sign": {"agree": 4, "disagree": 0}, "on_each_pair's_order": {"agree": 0, "disagree": 0, "too_close_to_tell": 6}, "mean_difference": 0.0, "mean_absolute_difference_as_percent_of_the_mean_size": 0.0, "mean_absolute_difference_in_changes_between_members_as_percent_of_their_mean_size": null}}}, {"quantity": "the lowest temperature at which the precursor by itself goes on depositing if its carbon can also become graphite with no barrier, in K", "methods_and_checks": ["Our own mean-field simulations of thermal ALD on one face of the film, every 25 °C from 50 to 650 °C, with rate constants from plane-wave DFT: rev-vdW-DF2's structures and vibrations, and each functional's single points. Doses are 10 Pa of the precursor for 2 s and 100 Pa of each co-reactant for 10 s. optB88-vdW is close kin to rev-vdW-DF2, and RPBE has no dispersion, which can give a molecule a false barrier to landing. The model has only the film's own surface and buries free carbon only where a quantity says so, so it can miss the decomposition that ends a real window. It assumes that by-products never return, so that an uphill cycle can run, that a dose of Si or B limits itself, and that just one layer of a compound film can react in a cycle, and mixes freely. It also assumes that H and a co-reactant's own species don't crowd the precursor's, though in DFT's layers they do. Many windows rest on that, so a note gives rev-vdW-DF2's value with shared crowding where it differs. Each cycle has its own list of steps, whose choice can change a carbon-bearing precursor's growth hundreds of times, and decide whether there is any. A full layer can jam, since a step's products need their whole size in it, which can give a false lack of growth. Growth can be very sensitive to those sizes: making one residue 7% smaller cut one cycle's a hundredfold, and giving fragments that differ only in H their own sizes, in place of one, moved some onsets by over 200 K, in several functionals alike. Growth counts as the film's where it's near its composition, the precursor doesn't go on depositing with its residues, and no one foreign solid stays favoured, with over one atom a nm² of its foreign elements on the face, through all the doses (in unlimited growth, the precursor's) of the last cycle, or of most of the last ones where they swing. One usually is after some dose, so a real film may be impure. Growth doesn't count as self-limited where a longer dose of the precursor, or of a co-reactant with Al or Zn, was found to raise the deposit steeply, to several layers. All four functionals put every checked deposition from a halide, a carbonyl or RuO4 too far uphill, by about half of its enthalpy's mean size, so a lack of growth, or etching, may be false even where they agree. This model missed our pass mark against published processes (70% of each outcome right, and temperatures within 50 K, better than guessing their median and 75% in order). So did an earlier version, whose cases guided its changes. It ran at its own doses, on flat faces, and is fitted to no case, but wasn't built blind to any. Growth counted, self-limited or not, at any temperature that the paper tried, unless one foreign solid stayed favoured. The figures are rev-vdW-DF2's. Its new cases are too few for a pass. Of 6 processes that grew the metal, it grew it in 3, but all of those are just old cases with one more dose. In 6 that grew an oxide or a nitride, it grew no metal, but nothing else either. For 7 precursors, its temperatures of decomposition were a mean 219 K from the published ones (42% of the absolute temperature; +162 K with its sign), or 120 K (23%; +40 K) if their carbon can become graphite, against 85 K for guessing their median. Many of the published ones are only upper bounds, and one is disputed. On the old cases, which are no test of the changes, it grew the metal in 19 of the 24 that did (RPBE in 4, and rev-vdW-DF2 in 2 if every adsorbate crowds every other), and wrongly in 3 of the 11 that didn't. It was off by 78 K (16%; +58 K) in 18 lowest reported temperatures of growth, against 47 K for guessing, and by 267 K (50%; +255 K) in 8 of decomposition, or 126 K (24%; +37 K) with graphite, against 86 K. Temperatures outside 50 to 650 °C count as those ends, and without graphite 9 of the 15 precursors didn't decompose below 650 °C. Most of the processes that grew the metal burn the ligands of Ru, Rh or Ir, and none confirms the model's growth from a chloride, or of a silicide or an aluminide. The model also missed our pass mark on published processes for Co, Cu, Ni, Pt, W and four nitrides, with no silicide or aluminide among them. They were listed beforehand, but the model was then changed after runs on closely related cycles, and a few weren't calculated. In rev-vdW-DF2 it grew the metal in 13 of 15 that did (7 if every adsorbate crowds every other, and 4 in RPBE), though two of those were only a Cu precursor's own decomposition. The count stayed at 13 until more of nitrogen's steps were added, which made it 14, but that came after these results had been seen, so the gain is no test. It grew the metal in just 2 of 12 more that had been set aside as poorer tests. It grew a conducting nitride in 2 of 10 that did, and only from 450 °C. Of 28 that gave an oxide, another nitride or nothing, it wrongly grew the conductor in 11 (4 with that crowding), and nothing in 14. With O₂ or O₃ as the only co-reactant, all 12 processes of Co, Cu, Ni and W really gave oxides, but it gave the metal in 7. It was off by a mean 122 K (23% of the absolute temperature; +89 K with its sign) in 11 lowest reported temperatures of growth, most of all on the nitrides, against 79 K for guessing their median. In 11 temperatures of decomposition, many only bounds and none on Cu or Ni, it was off by 264 K (51%; +264 K), or 135 K (26%; +84 K) with graphite, against 66 K. Those figures count as 650 °C the 2 that didn't grow below that, and the 7 that didn't decompose (1 with graphite)."], "members": [{"member": "NiSi(010)", "note": "With shared crowding, 523 K. Any metal from the precursor by itself grows at this compound face's rates, though it would soon cover the face, so such growth may be false. As the precursor lands, a ligand already lets go of much of its hold on the metal, so its binding includes that, and its first barriers aren't those of the whole molecule. Whether a search finds such a form is partly chance, and can make similar precursors' binding differ by over 2 eV. The precursor's carbon has no sink in the model's main runs, so any that stays shuts the face, and limits the growth by assumption. A lack of deposition by the precursor alone, or a window's upper end, is therefore no sign that it's stable. In the other limit, if its carbon can also become graphite with no barrier, which may be too easy, the precursor alone first goes on depositing at 150 °C in rev-vdW-DF2. Only bare C atoms and chains become graphite, so any other fragments can jam the face, and delay that by over 100 K. Near or below the simulated amounts of Ni* and CH2CHCH2*, DFT's layers rebuild the face or react, so their saturation is unsure, and a real face may go on reacting.", "rev-vdW-DF2": 423.0, "r²SCAN+rVV10": 448.0, "optB88-vdW": 423.0, "RPBE": 498.0}, {"member": "NiSi(111)", "note": "With shared crowding, 673 K. Any metal from the precursor by itself grows at this compound face's rates, though it would soon cover the face, so such growth may be false. The precursor's carbon has no sink in the model's main runs, so any that stays shuts the face, and limits the growth by assumption. A lack of deposition by the precursor alone, or a window's upper end, is therefore no sign that it's stable. In the other limit, if its carbon can also become graphite with no barrier, which may be too easy, the precursor alone first goes on depositing at 325 °C in rev-vdW-DF2. Only bare C atoms and chains become graphite, so any other fragments can jam the face, and delay that by over 100 K.", "rev-vdW-DF2": 598.0, "r²SCAN+rVV10": 598.0, "optB88-vdW": 598.0, "RPBE": 623.0}, {"member": "NiSi₂(111)", "note": "With shared crowding, 548 K. Any metal from the precursor by itself grows at this compound face's rates, though it would soon cover the face, so such growth may be false. The precursor's carbon has no sink in the model's main runs, so any that stays shuts the face, and limits the growth by assumption. A lack of deposition by the precursor alone, or a window's upper end, is therefore no sign that it's stable. In the other limit, if its carbon can also become graphite with no barrier, which may be too easy, the precursor alone first goes on depositing at 250 °C in rev-vdW-DF2. Only bare C atoms and chains become graphite, so any other fragments can jam the face, and delay that by over 100 K. Near or below the simulated amounts of Ni* and CH2CHCH2*, DFT's layers rebuild the face or react, so their saturation is unsure, and a real face may go on reacting.", "rev-vdW-DF2": 523.0, "r²SCAN+rVV10": 523.0, "optB88-vdW": 523.0, "RPBE": 498.0}, {"member": "δ-Ni₂Si(100)", "note": "With shared crowding, 323 K. Any metal from the precursor by itself grows at this compound face's rates, though it would soon cover the face, so such growth may be false. At 225 °C in optB88-vdW the deposit rises in step with the precursor's dose, though the precursor alone deposits almost nothing. That run has only the shared steps, and may crowd the precursor's own O, N or Si differently, so either result may be false. As the precursor lands, a ligand already lets go of much of its hold on the metal, so its binding includes that, and its first barriers aren't those of the whole molecule. Whether a search finds such a form is partly chance, and can make similar precursors' binding differ by over 2 eV. The precursor's carbon has no sink in the model's main runs, so any that stays shuts the face, and limits the growth by assumption. A lack of deposition by the precursor alone, or a window's upper end, is therefore no sign that it's stable. In the other limit, if its carbon can also become graphite with no barrier, which may be too easy, the precursor alone first goes on depositing at 125 °C in rev-vdW-DF2. Only bare C atoms and chains become graphite, so any other fragments can jam the face, and delay that by over 100 K.", "rev-vdW-DF2": 398.0, "r²SCAN+rVV10": 423.0, "optB88-vdW": 398.0, "RPBE": 373.0}], "agreement": {"margin": 25.0, "all methods but RPBE": {"on_each_member's_sign": {"agree": 4, "disagree": 0}, "on_each_pair's_order": {"agree": 5, "disagree": 0, "too_close_to_tell": 1}}, "all methods": {"on_each_member's_sign": {"agree": 4, "disagree": 0}, "on_each_pair's_order": {"agree": 4, "disagree": 0, "too_close_to_tell": 2}}, "r²SCAN+rVV10 against rev-vdW-DF2": {"on_each_member's_sign": {"agree": 4, "disagree": 0}, "on_each_pair's_order": {"agree": 5, "disagree": 0, "too_close_to_tell": 1}, "mean_difference": 12.5, "mean_absolute_difference_as_percent_of_the_mean_size": 2.6, "mean_absolute_difference_in_changes_between_members_as_percent_of_their_mean_size": 14.3}, "optB88-vdW against rev-vdW-DF2": {"on_each_member's_sign": {"agree": 4, "disagree": 0}, "on_each_pair's_order": {"agree": 5, "disagree": 0, "too_close_to_tell": 1}, "mean_difference": 0.0, "mean_absolute_difference_as_percent_of_the_mean_size": 0.0, "mean_absolute_difference_in_changes_between_members_as_percent_of_their_mean_size": 0.0}, "RPBE against rev-vdW-DF2": {"on_each_member's_sign": {"agree": 4, "disagree": 0}, "on_each_pair's_order": {"agree": 4, "disagree": 0, "too_close_to_tell": 2}, "mean_difference": 12.5, "mean_absolute_difference_as_percent_of_the_mean_size": 7.7, "mean_absolute_difference_in_changes_between_members_as_percent_of_their_mean_size": 50.0}}}, {"quantity": "the width of the film's window of self-limited growth up to 400 °C, in K (25 for each temperature in it)", "methods_and_checks": ["Our own mean-field simulations of thermal ALD on one face of the film, every 25 °C from 50 to 650 °C, with rate constants from plane-wave DFT: rev-vdW-DF2's structures and vibrations, and each functional's single points. Doses are 10 Pa of the precursor for 2 s and 100 Pa of each co-reactant for 10 s. optB88-vdW is close kin to rev-vdW-DF2, and RPBE has no dispersion, which can give a molecule a false barrier to landing. The model has only the film's own surface and buries free carbon only where a quantity says so, so it can miss the decomposition that ends a real window. It assumes that by-products never return, so that an uphill cycle can run, that a dose of Si or B limits itself, and that just one layer of a compound film can react in a cycle, and mixes freely. It also assumes that H and a co-reactant's own species don't crowd the precursor's, though in DFT's layers they do. Many windows rest on that, so a note gives rev-vdW-DF2's value with shared crowding where it differs. Each cycle has its own list of steps, whose choice can change a carbon-bearing precursor's growth hundreds of times, and decide whether there is any. A full layer can jam, since a step's products need their whole size in it, which can give a false lack of growth. Growth can be very sensitive to those sizes: making one residue 7% smaller cut one cycle's a hundredfold, and giving fragments that differ only in H their own sizes, in place of one, moved some onsets by over 200 K, in several functionals alike. Growth counts as the film's where it's near its composition, the precursor doesn't go on depositing with its residues, and no one foreign solid stays favoured, with over one atom a nm² of its foreign elements on the face, through all the doses (in unlimited growth, the precursor's) of the last cycle, or of most of the last ones where they swing. One usually is after some dose, so a real film may be impure. Growth doesn't count as self-limited where a longer dose of the precursor, or of a co-reactant with Al or Zn, was found to raise the deposit steeply, to several layers. All four functionals put every checked deposition from a halide, a carbonyl or RuO4 too far uphill, by about half of its enthalpy's mean size, so a lack of growth, or etching, may be false even where they agree. This model missed our pass mark against published processes (70% of each outcome right, and temperatures within 50 K, better than guessing their median and 75% in order). So did an earlier version, whose cases guided its changes. It ran at its own doses, on flat faces, and is fitted to no case, but wasn't built blind to any. Growth counted, self-limited or not, at any temperature that the paper tried, unless one foreign solid stayed favoured. The figures are rev-vdW-DF2's. Its new cases are too few for a pass. Of 6 processes that grew the metal, it grew it in 3, but all of those are just old cases with one more dose. In 6 that grew an oxide or a nitride, it grew no metal, but nothing else either. For 7 precursors, its temperatures of decomposition were a mean 219 K from the published ones (42% of the absolute temperature; +162 K with its sign), or 120 K (23%; +40 K) if their carbon can become graphite, against 85 K for guessing their median. Many of the published ones are only upper bounds, and one is disputed. On the old cases, which are no test of the changes, it grew the metal in 19 of the 24 that did (RPBE in 4, and rev-vdW-DF2 in 2 if every adsorbate crowds every other), and wrongly in 3 of the 11 that didn't. It was off by 78 K (16%; +58 K) in 18 lowest reported temperatures of growth, against 47 K for guessing, and by 267 K (50%; +255 K) in 8 of decomposition, or 126 K (24%; +37 K) with graphite, against 86 K. Temperatures outside 50 to 650 °C count as those ends, and without graphite 9 of the 15 precursors didn't decompose below 650 °C. Most of the processes that grew the metal burn the ligands of Ru, Rh or Ir, and none confirms the model's growth from a chloride, or of a silicide or an aluminide. The model also missed our pass mark on published processes for Co, Cu, Ni, Pt, W and four nitrides, with no silicide or aluminide among them. They were listed beforehand, but the model was then changed after runs on closely related cycles, and a few weren't calculated. In rev-vdW-DF2 it grew the metal in 13 of 15 that did (7 if every adsorbate crowds every other, and 4 in RPBE), though two of those were only a Cu precursor's own decomposition. The count stayed at 13 until more of nitrogen's steps were added, which made it 14, but that came after these results had been seen, so the gain is no test. It grew the metal in just 2 of 12 more that had been set aside as poorer tests. It grew a conducting nitride in 2 of 10 that did, and only from 450 °C. Of 28 that gave an oxide, another nitride or nothing, it wrongly grew the conductor in 11 (4 with that crowding), and nothing in 14. With O₂ or O₃ as the only co-reactant, all 12 processes of Co, Cu, Ni and W really gave oxides, but it gave the metal in 7. It was off by a mean 122 K (23% of the absolute temperature; +89 K with its sign) in 11 lowest reported temperatures of growth, most of all on the nitrides, against 79 K for guessing their median. In 11 temperatures of decomposition, many only bounds and none on Cu or Ni, it was off by 264 K (51%; +264 K), or 135 K (26%; +84 K) with graphite, against 66 K. Those figures count as 650 °C the 2 that didn't grow below that, and the 7 that didn't decompose (1 with graphite)."], "members": [{"member": "NiSi(010)", "note": "With shared crowding, 25 K. Any metal from the precursor by itself grows at this compound face's rates, though it would soon cover the face, so such growth may be false. As the precursor lands, a ligand already lets go of much of its hold on the metal, so its binding includes that, and its first barriers aren't those of the whole molecule. Whether a search finds such a form is partly chance, and can make similar precursors' binding differ by over 2 eV. The precursor's carbon has no sink in the model's main runs, so any that stays shuts the face, and limits the growth by assumption. A lack of deposition by the precursor alone, or a window's upper end, is therefore no sign that it's stable. In the other limit, if its carbon can also become graphite with no barrier, which may be too easy, the precursor alone first goes on depositing at 150 °C in rev-vdW-DF2. Only bare C atoms and chains become graphite, so any other fragments can jam the face, and delay that by over 100 K. NiCl2 leaves as fast as its vapour pressure in the model allows at 525 to 550 °C in r²SCAN+rVV10. That rate is an upper bound, and the pressure can be several powers of ten off, so any etching, onset or end of growth there is unsure. Growth counts as self-limited at 325 °C in RPBE, though it's unlimited at a lower temperature. Only thresholds tell the two apart, so it may still rise in step with the dose. In rev-vdW-DF2 at 75 °C a dose converts or removes nearly all of the main solid in the one layer within reach, so with a deeper reach it might go on. Near or below the simulated amounts of Ni* and CH2CHCH2*, DFT's layers rebuild the face or react, so their saturation is unsure, and a real face may go on reacting.", "rev-vdW-DF2": 0.0, "r²SCAN+rVV10": 0.0, "optB88-vdW": 25.0, "RPBE": 0.0}, {"member": "NiSi(111)", "note": "Any metal from the precursor by itself grows at this compound face's rates, though it would soon cover the face, so such growth may be false. The precursor's carbon has no sink in the model's main runs, so any that stays shuts the face, and limits the growth by assumption. A lack of deposition by the precursor alone, or a window's upper end, is therefore no sign that it's stable. In the other limit, if its carbon can also become graphite with no barrier, which may be too easy, the precursor alone first goes on depositing at 325 °C in rev-vdW-DF2. Only bare C atoms and chains become graphite, so any other fragments can jam the face, and delay that by over 100 K.", "rev-vdW-DF2": 0.0, "r²SCAN+rVV10": 0.0, "optB88-vdW": 0.0, "RPBE": 0.0}, {"member": "NiSi₂(111)", "note": "Any metal from the precursor by itself grows at this compound face's rates, though it would soon cover the face, so such growth may be false. The precursor's carbon has no sink in the model's main runs, so any that stays shuts the face, and limits the growth by assumption. A lack of deposition by the precursor alone, or a window's upper end, is therefore no sign that it's stable. In the other limit, if its carbon can also become graphite with no barrier, which may be too easy, the precursor alone first goes on depositing at 250 °C in rev-vdW-DF2. Only bare C atoms and chains become graphite, so any other fragments can jam the face, and delay that by over 100 K. At 225 °C in RPBE, where no growth is given, Ni starts to deposit within 200 more cycles, though perhaps not as the pure film. A functional was run so long at one temperature at most, so growth may start late at others too. Near or below the simulated amounts of Ni*, CH2CHCH2* and Cl*, DFT's layers rebuild the face or react, so their saturation is unsure, and a real face may go on reacting.", "rev-vdW-DF2": 0.0, "r²SCAN+rVV10": 0.0, "optB88-vdW": 0.0, "RPBE": 0.0}, {"member": "δ-Ni₂Si(100)", "note": "Any metal from the precursor by itself grows at this compound face's rates, though it would soon cover the face, so such growth may be false. At 225 °C in optB88-vdW the deposit rises in step with the precursor's dose, though the precursor alone deposits almost nothing. That run has only the shared steps, and may crowd the precursor's own O, N or Si differently, so either result may be false. As the precursor lands, a ligand already lets go of much of its hold on the metal, so its binding includes that, and its first barriers aren't those of the whole molecule. Whether a search finds such a form is partly chance, and can make similar precursors' binding differ by over 2 eV. The precursor's carbon has no sink in the model's main runs, so any that stays shuts the face, and limits the growth by assumption. A lack of deposition by the precursor alone, or a window's upper end, is therefore no sign that it's stable. In the other limit, if its carbon can also become graphite with no barrier, which may be too easy, the precursor alone first goes on depositing at 125 °C in rev-vdW-DF2. Only bare C atoms and chains become graphite, so any other fragments can jam the face, and delay that by over 100 K. Growth counts as self-limited at 150 to 200 °C in optB88-vdW, though it's unlimited at a lower temperature. Only thresholds tell the two apart, so it may still rise in step with the dose. At 150 °C in optB88-vdW the cycles don't settle, but swing, and their mean is given. Such swings need the model's uniform layer, and may not be real. In rev-vdW-DF2 at 225 to 300 °C a dose converts or removes nearly all of the main solid in the one layer within reach, so with a deeper reach it might go on. Near or below the simulated amounts of Si* and SiCl*, DFT's layers rebuild the face or react, so their saturation is unsure, and a real face may go on reacting.", "rev-vdW-DF2": 0.0, "r²SCAN+rVV10": 0.0, "optB88-vdW": 0.0, "RPBE": 0.0}], "agreement": {"margin": 25.0, "all methods but RPBE": {"on_each_member's_sign": {"agree": 0, "disagree": 0, "too_close_to_tell": 4}, "on_each_pair's_order": {"agree": 0, "disagree": 0, "too_close_to_tell": 6}}, "all methods": {"on_each_member's_sign": {"agree": 0, "disagree": 0, "too_close_to_tell": 4}, "on_each_pair's_order": {"agree": 0, "disagree": 0, "too_close_to_tell": 6}}, "r²SCAN+rVV10 against rev-vdW-DF2": {"on_each_member's_sign": {"agree": 0, "disagree": 0, "too_close_to_tell": 4}, "on_each_pair's_order": {"agree": 0, "disagree": 0, "too_close_to_tell": 6}, "mean_difference": 0.0, "mean_absolute_difference_as_percent_of_the_mean_size": null, "mean_absolute_difference_in_changes_between_members_as_percent_of_their_mean_size": null}, "optB88-vdW against rev-vdW-DF2": {"on_each_member's_sign": {"agree": 0, "disagree": 0, "too_close_to_tell": 4}, "on_each_pair's_order": {"agree": 0, "disagree": 0, "too_close_to_tell": 6}, "mean_difference": 6.25, "mean_absolute_difference_as_percent_of_the_mean_size": null, "mean_absolute_difference_in_changes_between_members_as_percent_of_their_mean_size": null}, "RPBE against rev-vdW-DF2": {"on_each_member's_sign": {"agree": 0, "disagree": 0, "too_close_to_tell": 4}, "on_each_pair's_order": {"agree": 0, "disagree": 0, "too_close_to_tell": 6}, "mean_difference": 0.0, "mean_absolute_difference_as_percent_of_the_mean_size": null, "mean_absolute_difference_in_changes_between_members_as_percent_of_their_mean_size": null}}}]}